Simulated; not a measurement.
{"material": "amorphous Si₆₉Y₃₁ oxynitride with 18% N", "family": "silicate, aluminate and oxynitride glasses", "design": {"Al": 0, "Mg": 0, "Sr": 0, "La": 0, "Y": 31, "Sc": 0, "Ta": 0, "Ti": 0, "nitrogen": 18}, "nominal_atomic_percent": {"Si": 25.62, "Y": 11.51, "O": 51.55, "N": 11.31}, "method": "One small cell of this glass, which a learned potential quenched from the melt. r²SCAN in the DFT code relaxed the atoms without spin, in a cell whose volume the potential had set, and HSE06 was run on the result. A gap lies between a cell's highest filled and lowest empty levels at Γ, so tail and defect states count. The formation energy is from the elements' crystals and O₂ and N₂ molecules, with no correction. The quench is many orders of magnitude faster than any real melt's, and the glass has no hydrogen or pores, so a deposited film may be denser or lighter. This composition may crystallise, unmix or lose nitrogen when it is really melted.", "check_against_measurements": "None of these values has been checked against measurements.", "atoms_in_the_cell": {"N": 9, "O": 42, "Si": 21, "Y": 9}, "shows_crystalline_order": false, "formation_energy_ev_per_atom": -2.788, "r2scan_gap_ev": 4.05, "hse06_gap_ev": 4.981, "relaxation": {"converged": true, "steps": 7, "energy_change_ev": -0.121, "largest_force_left_ev_per_angstrom": 0.029}, "structure_from_the_learned_potential": {"cubic_cell_side_angstrom": 10.289, "positions_angstrom": {"N": [[0.655, 1.143, 1.112], [5.714, 9.871, 0.245], [7.296, 8.647, 2.347], [5.738, 3.093, 4.234], [3.763, 7.779, 9.998], [9.55, 6.524, 2.931], [10.145, 4.055, 4.46], [3.1, 2.825, 0.828], [4.987, 4.89, 10.198]], "O": [[0.705, 7.192, 8.146], [4.982, 5.147, 5.301], [1.913, 2.466, 3.191], [4.535, 8.741, 2.319], [0.206, 9.698, 9.355], [6.805, 0.323, 8.144], [4.318, 10.215, 8.236], [2.054, 1.415, 8.997], [8.905, 4.315, 1.01], [7.381, 7.633, 10.227], [8.012, 4.993, 9.052], [0.073, 9.218, 6.473], [4.121, 2.886, 6.654], [9.961, 8.899, 1.75], [7.945, 2.202, 3.11], [0.203, 0.722, 4.244], [3.743, 4.481, 2.99], [1.948, 7.079, 2.979], [5.484, 8.685, 4.685], [5.875, 0.562, 3.165], [8.457, 0.678, 5.89], [2.765, 0.112, 4.263], [3.032, 10.2, 0.557], [0.85, 6.668, 0.486], [5.8, 2.819, 1.589], [8.375, 10.216, 0.291], [8.05, 5.377, 5.206], [1.517, 4.487, 6.74], [6.173, 5.559, 2.801], [5.139, 2.148, 9.466], [9.68, 2.831, 6.825], [5.212, 6.607, 8.035], [6.64, 3.586, 6.742], [1.277, 4.64, 2.032], [8.406, 7.536, 7.223], [9.011, 8.86, 4.292], [9.006, 2.475, 9.467], [1.644, 2.161, 5.744], [0.351, 4.628, 9.236], [3.215, 8.454, 6.538], [2.703, 5.611, 8.987], [0.052, 6.68, 5.584]], "Si": [[5.279, 3.56, 5.861], [2.585, 3.655, 2.261], [1.137, 6.06, 9.292], [1.757, 1.313, 4.369], [8.935, 8.189, 2.816], [5.533, 0.582, 9.112], [9.148, 4.037, 9.687], [6.323, 2.093, 2.962], [5.898, 9.217, 3.2], [4.778, 3.252, 0.353], [2.164, 1.336, 0.345], [9.961, 7.598, 6.871], [7.202, 9.073, 0.621], [5.2, 4.703, 3.698], [0.605, 3.482, 5.919], [9.51, 5.681, 4.54], [4.255, 6.26, 9.388], [10.037, 10.077, 0.596], [4.24, 9.051, 0.689], [0.864, 6.298, 2.108], [9.566, 10.038, 5.212]], "Y": [[5.28, 8.702, 6.965], [2.654, 3.32, 8.079], [7.13, 5.726, 7.251], [7.09, 5.692, 0.851], [8.141, 2.925, 5.281], [3.102, 8.319, 4.326], [2.287, 9.279, 8.449], [9.901, 2.812, 2.296], [8.941, 0.827, 8.176]]}}, "structure_relaxed_by_dft": {"cubic_cell_side_angstrom": 10.289, "positions_angstrom": {"N": [[0.64, 1.144, 1.108], [5.732, 9.883, 0.252], [7.324, 8.65, 2.342], [5.722, 3.098, 4.226], [3.76, 7.808, 10.006], [9.579, 6.509, 2.947], [10.13, 4.026, 4.488], [3.083, 2.826, 0.842], [4.965, 4.906, 10.174]], "O": [[0.681, 7.195, 8.153], [4.936, 5.141, 5.277], [1.884, 2.451, 3.186], [4.555, 8.737, 2.325], [0.26, 9.676, 9.374], [6.83, 0.391, 8.178], [4.357, 10.228, 8.253], [2.074, 1.431, 9.004], [8.893, 4.301, 0.999], [7.353, 7.632, 10.214], [7.997, 4.988, 9.048], [0.077, 9.211, 6.463], [4.096, 2.893, 6.661], [9.985, 8.889, 1.773], [7.935, 2.223, 3.095], [0.173, 0.681, 4.216], [3.718, 4.478, 2.99], [1.978, 7.076, 2.976], [5.509, 8.697, 4.678], [5.884, 0.569, 3.141], [8.418, 0.622, 5.875], [2.743, 0.08, 4.203], [3.047, 10.207, 0.541], [0.865, 6.669, 0.499], [5.804, 2.853, 1.58], [8.406, 10.2, 0.286], [8.051, 5.388, 5.214], [1.498, 4.423, 6.774], [6.119, 5.587, 2.79], [5.1, 2.167, 9.477], [9.685, 2.744, 6.8], [5.202, 6.65, 8.04], [6.606, 3.617, 6.734], [1.268, 4.637, 2.037], [8.397, 7.542, 7.218], [9.016, 8.789, 4.314], [9.035, 2.48, 9.44], [1.643, 2.112, 5.708], [0.344, 4.632, 9.245], [3.274, 8.486, 6.542], [2.688, 5.64, 8.979], [0.058, 6.651, 5.607]], "Si": [[5.244, 3.572, 5.855], [2.562, 3.642, 2.282], [1.113, 6.069, 9.293], [1.727, 1.266, 4.337], [8.951, 8.171, 2.82], [5.554, 0.618, 9.138], [9.14, 4.038, 9.679], [6.314, 2.109, 2.949], [5.923, 9.225, 3.192], [4.758, 3.275, 0.364], [2.159, 1.336, 0.352], [9.952, 7.597, 6.871], [7.22, 9.075, 0.612], [5.185, 4.699, 3.686], [0.612, 3.421, 5.927], [9.517, 5.659, 4.557], [4.233, 6.291, 9.379], [10.055, 10.053, 0.594], [4.253, 9.068, 0.703], [0.883, 6.305, 2.116], [9.548, 10.011, 5.201]], "Y": [[5.327, 8.753, 6.971], [2.697, 3.37, 8.139], [7.117, 5.74, 7.262], [7.07, 5.692, 0.847], [8.119, 2.939, 5.287], [3.158, 8.303, 4.324], [2.349, 9.312, 8.466], [9.88, 2.831, 2.304], [8.98, 0.834, 8.154]]}}, "run_times": ["a learned potential's quench at 7 K/ps in LAMMPS, 4 melts to a run, 4 runs (399 to 401 atoms): 2,816 to 3,770 s each on 4 vCPUs (AMD EPYC, Intel Xeon).", "a learned potential's quench of 6 small cells in LAMMPS (78 atoms): 226 s on 4 vCPUs (AMD EPYC).", "r²SCAN relaxation, 6 runs (78 to 81 atoms): 21 to 67 s each on 16 vCPUs (AMD EPYC, Intel Xeon).", "r²SCAN single point, 6 runs (78 to 81 atoms): 6 to 10 s each on 16 vCPUs (Intel Xeon).", "HSE06 single point, 6 runs (78 to 81 atoms): 12 to 49 s each on 16 vCPUs (AMD EPYC, Intel Xeon)."]}